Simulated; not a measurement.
{"formula": "Y2GeRuO8", "space_group": "C2", "property": "surface energy and band edges", "of": {"face": "(1 1 0)", "terminations": ["Y, with O at 0.11 Å beneath it as cut", "YO, with O at 0.53 Å beneath it as cut"]}, "method": {"name": "r²SCAN on a slab", "program": "dft"}, "notes": ["The cut breaks 19.9 Y–O (2.24 to 2.51 Å) bonds per nm², for the two new faces together.", "The slab's two sides differ, so its energy and stress are their means, and any pair of numbers is in the order of the terminations.", "The slab is bare and stoichiometric. A learned potential (PET-OMat) chose its cut.", "The remaining notes are on the crystal's structure and ground state.", "r²SCAN can choose the wrong magnetic order, or give one to a crystal that really has none."], "caution": "Some of these results are doubtful; see the notes after them.", "values": {"mean_surface_energy_J_per_m2": null, "ionisation_energy_eV": null, "electron_affinity_eV": null}, "structure": {"cell": {"a": 6.92, "b": 11.075, "c": 4.92, "beta": 131.24}, "sites": [["Y", "2a", 0, 0, 0], ["Y", "2b", 0, 0.2653, 0.5], ["Ge", "2a", 0, 0.5118, 0], ["Ru", "2b", 0, 0.724, 0.5], ["O", "4c", 0.1434, 0.8337, 0.4064], ["O", "4c", 0.1571, 0.4247, 0.9], ["O", "4c", 0.2183, 0.5976, 0.4112], ["O", "4c", 0.2259, 0.1712, 0.0533]], "relaxed_in": "r²SCAN", "starting_structure": "a guess, made by putting other elements into another crystal's structure, and relaxing or resizing it with learned potentials", "slab": {"atoms": 120, "thickness_A": 23.5, "surface_cell": {"a": 6.53, "b": 9.72, "gamma": 71.5}}}, "ground_state": {"method": "r²SCAN", "program": "dft", "energy_above_hull_meV_per_atom": 18, "magnetic_order": "antiferromagnetic"}, "notes_on_the_results": {"notes": ["As cut, the slab has an electric field inside, from a polar cut or from charge that passes between its sides, and it wasn't relaxed. Another termination of this face needn't have one. Such a field tilts a slab's levels, and makes its energy depend on its thickness. So its figures are unreliable, and none is given as a value.", "The remaining notes are on the crystal's structure and ground state.", "Without a U, the gap in r²SCAN of a compound with moments on an open d shell can be several times too narrow.", "The ground state leaves out spin–orbit coupling, which is strong on Ru, and can change or remove the moments, and with them the order and any gap."], "on_the_method": {"known_error": "None applies, since it gives no value."}}, "run_times": {"this_property": ["The learned potential PET-OMat, first guess at the structure, which DFT may not use (24 atoms): 9 s on 4 vCPUs (AMD EPYC).", "The learned potential PET-OMat, screening and relaxations of candidate slabs, 7 runs: from 80 s (at most 96 atoms, 1 face) to 9.1 min (at most 96 atoms, 10 faces) on 16 vCPUs, summing to 23 min.", "r²SCAN single point, 23 runs (spin-polarised): from 37 s (24 atoms, 5×5×5 k-mesh) to 20 min (72 atoms, 81 k-points, cell with vacuum) on 16 vCPUs (Intel Xeon), summing to 2.6 h.", "r²SCAN single point, 4 runs (spin-polarised, cell with vacuum): from 9.7 min (120 atoms, 54 k-points) to 28 min (144 atoms, 40 k-points) on 32 vCPUs (Intel Xeon), summing to 79 min.", "r²SCAN relaxation in a fixed cell, 5 runs (spin-polarised, cell with vacuum): from 2.8 min (72 atoms, 20 k-points, 2 steps) to 17 min (72 atoms, 36 k-points, 10 steps) on 16 vCPUs (Intel Xeon), summing to 32 min.", "HSE06 single point with band energies (24 atoms, 24 k-points, bands at 1 k-point, spin-polarised): 77 s on 16 vCPUs (Intel Xeon).", "r²SCAN single point with band energies (24 atoms, 24 k-points, bands at 1 k-point, spin-polarised): 49 s on 4 vCPUs (Intel Xeon).", "r²SCAN single point with band energies (24 atoms, 63 k-points, bands at 1 k-point, spin-polarised): 25 s on 16 vCPUs (Intel Xeon).", "HSE06 single point (48 atoms, 16 k-points, spin-polarised, cell with vacuum): 14 min on 16 vCPUs (Intel Xeon).", "Together these used 102 vCPU-hours.", "These runs were for 7 cuts of its faces together."]}}